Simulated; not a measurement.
{"series": "The (110) films of CoAl (CsCl type), with O on the upper face", "what_changes": "the thickness", "about": "These values are gathered from the members' own records, and the series may have further members that aren't given here. A pair of members is compared in the methods that have both. The methods disagree on it if two put it in opposite orders, each by more than any stated margin, and it's otherwise too close to tell if one is within that margin. Signs are counted likewise. A percentage is null where the mean size is within the margin. Agreement between methods doesn't show that they're right.", "quantities": [{"quantity": "the ballistic conductance per area along [001], in 1/(fΩ m²)", "methods_and_checks": ["Plane-wave DFT in VASP, for perfect, free-standing cuts through the crystal, relaxed in PBEsol, and scaled to each other method's lattice. The cover has one atom in each repeat of the bare film, or 8.9 per nm². It's perfectly ordered, so it changes the bands but scatters nothing. Its atoms lie 2.8 Å apart, in rows that are 4.0 Å apart and run at 0° to [001] and 90° to [1-10]. Sizes are nominal. The ballistic conductance counts the open channels at 300 K, and isn't a resistivity. It hasn't been checked against measurements."], "members": [{"member": "0.80 nm, of Al4Co4O", "PBEsol": 0.977, "r²SCAN": 0.983, "RPBE": 0.948}, {"member": "1.20 nm, of Al6Co6O", "PBEsol": 0.699, "r²SCAN": 0.682, "RPBE": 0.676}], "agreement": {"margin": 0.01, "all methods": {"on_each_member's_sign": {"agree": 2, "disagree": 0}, "on_each_pair's_order": {"agree": 1, "disagree": 0}}, "r²SCAN against PBEsol": {"on_each_member's_sign": {"agree": 2, "disagree": 0}, "on_each_pair's_order": {"agree": 1, "disagree": 0}, "mean_difference": -0.0055, "mean_absolute_difference_as_percent_of_the_mean_size": 1.4, "mean_absolute_difference_in_changes_between_members_as_percent_of_their_mean_size": 8.3}, "RPBE against PBEsol": {"on_each_member's_sign": {"agree": 2, "disagree": 0}, "on_each_pair's_order": {"agree": 1, "disagree": 0}, "mean_difference": -0.026, "mean_absolute_difference_as_percent_of_the_mean_size": 3.1, "mean_absolute_difference_in_changes_between_members_as_percent_of_their_mean_size": 2.2}}}, {"quantity": "the ballistic conductance per area along [1-10], in 1/(fΩ m²)", "methods_and_checks": ["Plane-wave DFT in VASP, for perfect, free-standing cuts through the crystal, relaxed in PBEsol, and scaled to each other method's lattice. The cover has one atom in each repeat of the bare film, or 8.9 per nm². It's perfectly ordered, so it changes the bands but scatters nothing. Its atoms lie 2.8 Å apart, in rows that are 4.0 Å apart and run at 0° to [001] and 90° to [1-10]. Sizes are nominal. The ballistic conductance counts the open channels at 300 K, and isn't a resistivity. It hasn't been checked against measurements."], "members": [{"member": "0.80 nm, of Al4Co4O", "PBEsol": 0.362, "r²SCAN": 0.38, "RPBE": 0.351}, {"member": "1.20 nm, of Al6Co6O", "PBEsol": 0.292, "r²SCAN": 0.287, "RPBE": 0.282}], "agreement": {"margin": 0.01, "all methods": {"on_each_member's_sign": {"agree": 2, "disagree": 0}, "on_each_pair's_order": {"agree": 1, "disagree": 0}}, "r²SCAN against PBEsol": {"on_each_member's_sign": {"agree": 2, "disagree": 0}, "on_each_pair's_order": {"agree": 1, "disagree": 0}, "mean_difference": 0.0065, "mean_absolute_difference_as_percent_of_the_mean_size": 3.5, "mean_absolute_difference_in_changes_between_members_as_percent_of_their_mean_size": 32.9}, "RPBE against PBEsol": {"on_each_member's_sign": {"agree": 2, "disagree": 0}, "on_each_pair's_order": {"agree": 1, "disagree": 0}, "mean_difference": -0.0105, "mean_absolute_difference_as_percent_of_the_mean_size": 3.2, "mean_absolute_difference_in_changes_between_members_as_percent_of_their_mean_size": 1.4}}}, {"quantity": "the adsorption energy over half a molecule, in eV", "methods_and_checks": ["Plane-wave DFT in VASP, for perfect, free-standing cuts through the crystal, relaxed in PBEsol, and scaled to each other method's lattice. The cover has one atom in each repeat of the bare film, or 8.9 per nm². It's perfectly ordered, so it changes the bands but scatters nothing. Its atoms lie 2.8 Å apart, in rows that are 4.0 Å apart and run at 0° to [001] and 90° to [1-10]. Sizes are nominal. The ballistic conductance counts the open channels at 300 K, and isn't a resistivity. It hasn't been checked against measurements."], "members": [{"member": "0.80 nm, of Al4Co4O", "PBEsol": -3.39, "r²SCAN": -3.53, "RPBE": -3.0}, {"member": "1.20 nm, of Al6Co6O", "PBEsol": -3.38, "r²SCAN": -3.53, "RPBE": -2.99}], "agreement": {"margin": 0.03, "all methods": {"on_each_member's_sign": {"agree": 2, "disagree": 0}, "on_each_pair's_order": {"agree": 0, "disagree": 0, "too_close_to_tell": 1}}, "r²SCAN against PBEsol": {"on_each_member's_sign": {"agree": 2, "disagree": 0}, "on_each_pair's_order": {"agree": 0, "disagree": 0, "too_close_to_tell": 1}, "mean_difference": -0.145, "mean_absolute_difference_as_percent_of_the_mean_size": 4.3, "mean_absolute_difference_in_changes_between_members_as_percent_of_their_mean_size": null}, "RPBE against PBEsol": {"on_each_member's_sign": {"agree": 2, "disagree": 0}, "on_each_pair's_order": {"agree": 0, "disagree": 0, "too_close_to_tell": 1}, "mean_difference": 0.39, "mean_absolute_difference_as_percent_of_the_mean_size": 11.5, "mean_absolute_difference_in_changes_between_members_as_percent_of_their_mean_size": null}}}]}